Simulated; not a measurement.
{"material": "amorphous As₁₇Ge₅Te₇₈", "family": "chalcogenide glasses", "design": {"Ge": 5, "As": 17, "Sb": 0, "Si": 0, "Ga": 0, "chalcogens": {"Te": 100}}, "nominal_atomic_percent": {"As": 17, "Ge": 5, "Te": 78.0}, "method": "One small cell of this glass, which a learned potential quenched from the melt. r²SCAN-D3 in the DFT code relaxed the atoms without spin, in a cell whose volume the potential had set, and HSE06 was run on the result. A gap lies between a cell's highest filled and lowest empty levels at Γ. The gap without tail states leaves about four orbitals per hundred atoms out of each band. The formation energy is from the elements' crystals, with no correction. The quench is many orders of magnitude faster than any real melt's, and the glass has no hydrogen or pores, so a deposited film may be denser or lighter. This composition may crystallise or unmix when it is really melted. In tests r²SCAN-D3 lowered the potential's resting cells by 20 to 75 meV/atom, so the potential's structures are approximate.", "check_against_measurements": "None of these values has been checked against measurements.", "atoms_in_the_cell": {"As": 14, "Ge": 4, "Te": 64}, "shows_crystalline_order": false, "formation_energy_ev_per_atom": 0.1, "r2scan_gap_ev": 0.547, "r2scan_gap_without_tail_states_ev": 1.005, "hse06_gap_ev": 0.82, "hse06_gap_without_tail_states_ev": 1.343, "relaxation": {"converged": true, "steps": 28, "energy_change_ev": -3.91, "largest_force_left_ev_per_angstrom": 0.049}, "structure_from_the_learned_potential": {"cubic_cell_side_angstrom": 14.169, "positions_angstrom": {"As": [[10.522, 3.486, 5.505], [11.952, 7.607, 12.007], [7.31, 7.232, 0.874], [0.05, 9.584, 4.927], [3.18, 3.024, 5.308], [6.353, 7.157, 8.234], [0.814, 3.643, 5.769], [1.115, 4.152, 8.216], [5.491, 13.884, 6.906], [14.055, 12.544, 12.703], [6.329, 11.054, 9.457], [2.324, 8.956, 5.789], [9.182, 4.485, 2.156], [2.147, 9.803, 0.142]], "Ge": [[12.693, 3.908, 10.852], [9.236, 7.482, 6.118], [0.076, 6.852, 12.635], [7.766, 9.667, 1.367]], "Te": [[10.83, 7.308, 0.204], [1.739, 8.777, 11.793], [6.738, 8.25, 5.874], [7.616, 1.323, 0.313], [4.531, 5.394, 7.441], [0.46, 7.015, 8.721], [6.037, 0.612, 12.245], [0.452, 6.693, 1.03], [9.094, 9.942, 11.509], [8.793, 13.943, 10.399], [5.51, 14.151, 4.232], [3.314, 1.206, 1.137], [3.291, 11.397, 6.129], [2.535, 1.742, 8.412], [7.173, 11.853, 7.087], [2.266, 11.561, 8.747], [0.863, 6.036, 4.738], [11.757, 1.918, 12.24], [3.671, 2.024, 12.599], [13.525, 0.22, 1.178], [12.811, 3.215, 8.365], [5.231, 3.079, 1.894], [7.155, 4.154, 10.713], [12.857, 14.023, 9.096], [8.807, 2.44, 3.762], [4.722, 7.142, 0.475], [10.89, 11.102, 6.516], [4.837, 7.553, 11.88], [13.606, 10.888, 7.127], [10.203, 8.899, 8.1], [2.458, 0.646, 4.311], [9.479, 13.401, 13.922], [13.351, 1.943, 3.425], [10.506, 7.975, 3.877], [10.966, 13.53, 2.123], [4.503, 3.997, 9.874], [4.482, 12.903, 9.96], [13.879, 10.039, 1.144], [4.618, 11.029, 3.16], [6.976, 1.88, 7.444], [0.263, 3.896, 1.025], [0.544, 0.369, 6.755], [2.402, 12.271, 13.472], [11.374, 5.191, 3.565], [10.087, 10.117, 14.169], [0.538, 11.619, 3.269], [8.627, 10.442, 3.724], [9.502, 0.879, 7.937], [7.255, 5.994, 3.173], [12.258, 14.1, 5.09], [3.491, 8.474, 3.454], [8.925, 5.008, 6.943], [13.601, 10.468, 11.042], [4.633, 9.06, 8.912], [7.553, 6.822, 11.465], [3.28, 4.681, 3.231], [10.873, 12.019, 10.598], [8.321, 13.332, 3.865], [5.832, 11.174, 0.593], [0.929, 4.604, 11.649], [11.737, 3.764, 0.128], [12.974, 6.957, 6.554], [10.801, 5.697, 10.689], [0.728, 0.188, 10.925]]}}, "structure_relaxed_by_dft": {"cubic_cell_side_angstrom": 14.169, "positions_angstrom": {"As": [[10.173, 2.757, 6.247], [12.293, 8.072, 12.332], [7.391, 6.702, 0.527], [13.956, 9.6, 4.426], [3.504, 3.301, 5.361], [6.668, 7.25, 8.116], [1.188, 3.796, 6.0], [1.455, 4.525, 8.364], [5.275, 13.512, 6.932], [0.403, 13.281, 12.909], [6.163, 10.601, 9.132], [2.027, 9.045, 5.433], [9.387, 3.434, 2.587], [2.031, 10.006, 0.151]], "Ge": [[12.739, 4.537, 10.681], [9.165, 7.049, 6.025], [0.343, 7.071, 12.763], [7.686, 9.119, 1.288]], "Te": [[10.938, 7.108, 0.185], [1.79, 9.051, 11.859], [6.658, 7.552, 5.445], [7.378, 1.442, 0.052], [5.381, 5.059, 7.486], [1.024, 7.179, 8.421], [6.111, 0.685, 11.835], [0.784, 6.762, 1.122], [7.935, 10.103, 11.539], [9.379, 14.106, 11.546], [5.471, 14.114, 4.362], [3.061, 1.282, 1.436], [2.807, 11.555, 5.823], [2.775, 1.555, 8.146], [6.93, 11.484, 6.764], [2.22, 11.174, 8.574], [0.592, 6.008, 4.647], [11.454, 2.852, 12.166], [3.652, 1.973, 12.629], [13.389, 0.913, 1.144], [13.172, 3.536, 8.341], [5.24, 3.022, 1.94], [6.949, 3.903, 11.259], [13.041, 14.152, 9.425], [8.138, 2.417, 4.662], [4.815, 6.665, 0.324], [10.656, 11.135, 6.39], [4.963, 7.701, 11.814], [13.39, 11.036, 6.542], [9.756, 8.956, 7.801], [2.684, 0.924, 4.276], [8.864, 13.191, 0.048], [13.627, 2.054, 3.632], [10.658, 7.32, 3.885], [10.652, 13.954, 2.537], [4.528, 4.175, 9.967], [4.322, 12.38, 9.812], [13.645, 10.513, 0.621], [4.788, 10.991, 3.315], [6.618, 1.305, 8.172], [0.496, 3.885, 1.052], [0.616, 0.101, 7.255], [2.77, 12.362, 13.507], [11.548, 4.598, 3.789], [9.687, 9.93, 13.886], [0.167, 11.742, 2.957], [8.987, 9.9, 3.46], [9.318, 0.858, 7.965], [7.513, 5.298, 2.801], [11.923, 0.315, 5.07], [3.378, 8.553, 3.27], [9.444, 5.031, 7.662], [13.586, 11.852, 10.905], [4.483, 8.678, 8.567], [7.479, 6.692, 11.179], [3.614, 4.866, 3.255], [9.674, 11.727, 10.197], [8.282, 12.723, 3.422], [5.689, 10.729, 0.696], [0.951, 4.835, 11.653], [11.872, 4.265, 0.372], [13.149, 7.093, 6.618], [11.473, 6.772, 10.258], [1.474, 0.928, 11.203]]}}, "run_times": ["a learned potential's quench at 0.5 K/ps in LAMMPS, 4 melts to a run, 4 runs (400 atoms): 4,092 to 5,140 s each on 4 vCPUs (AMD EPYC, Intel Xeon).", "a learned potential's quench of 6 small cells in LAMMPS (81 atoms): 192 s on 4 vCPUs (AMD EPYC).", "r²SCAN-D3 relaxation, 6 runs (81 to 82 atoms): 263 to 586 s each on 16 vCPUs (AMD EPYC, Intel Xeon).", "r²SCAN-D3 single point, 6 runs (81 to 82 atoms): 9 to 17 s each on 16 vCPUs (AMD EPYC, Intel Xeon).", "HSE06 single point, 6 runs (81 to 82 atoms): 30 to 88 s each on 16 vCPUs (AMD EPYC, Intel Xeon)."]}